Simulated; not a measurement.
{"formula": "Pt2RhTe6", "space_group": "P-31m", "property": "plasma frequency and Fermi velocity", "method": {"name": "r²SCAN+rVV10", "program": "The DFT code and BoltzTraP2 26.3.1", "known_error": "In our tests on 28 metals, its plasma frequencies missed the measured ones by 13% in the median and were mostly too high, most of all in the magnets Fe and FeSn, at 1.7 and 2.6 times the measured."}, "notes": ["BoltzTraP2 interpolated the bands from 322 irreducible k-points. The sums over the Fermi surface are at 300 K, without spin–orbit coupling. The plasma frequency is Drude's, unscreened. All electrons are taken to have one mean free path λ, which isn't calculated. Correlations that make electrons heavier are left out."], "structure": {"cell": {"a": 6.955, "c": 5.287}, "sites": [["Pt", "2c", "1/3", "2/3", 0], ["Rh", "1a", 0, 0, 0], ["Te", "6k", 0.3286, 0, 0.2546]], "relaxed_in": "r²SCAN+rVV10", "starting_structure": "a guess, made by putting other elements into another crystal's structure, and relaxing or resizing it with learned potentials"}, "values": {"plasma_frequency_eV": 4.04, "rms_fermi_velocity_1e5_m_per_s": 9.52, "resistivity_times_mean_free_path_1e-16_ohm_m2": 30.0, "lowest_plasma_frequency_eV": 3.24, "highest_plasma_frequency_eV": 4.39, "resistivity_times_mean_free_path_along_best_axis_1e-16_ohm_m2": 25.8, "resistivity_times_mean_free_path_along_worst_axis_1e-16_ohm_m2": 45.1}, "ground_state": {"method": "r²SCAN+rVV10", "program": "dft", "energy_above_hull_meV_per_atom": 0, "magnetic_order": "none"}, "notes_on_the_results": {"notes": ["The plasma frequency is 4.39 eV in the ab plane and 3.24 along c, with a root mean square of 4.04. On their own k-mesh, these sums have 0.17 states per eV and atom at the Fermi level.", "The resistivity times λ is 25.8 × 10⁻¹⁶ Ω m² in the ab plane and 45.1 along c, with a harmonic mean of 30.0."]}, "run_times": {"this_property": ["r²SCAN+rVV10 single point with band energies, 5 runs (9 atoms, 288 k-points): from 9 s (bands at 56 k-points) to 20 s (bands at 320 k-points) on 16 vCPUs (AMD EPYC), summing to 70 s.", "BoltzTraP2, band interpolation and Boltzmann transport, 3 runs (9 atoms, 6 bands): from 7 s (56 irreducible k-points) to 9 s (146 irreducible k-points) on 4 vCPUs (AMD EPYC), summing to 24 s.", "Together these used 20 vCPU-minutes."]}}